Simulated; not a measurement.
{"formula": "Ba2YSbO6", "space_group": "Fm-3m", "property": "band gap", "method": {"name": "HSE06, without phonons or spin–orbit coupling, but for the values that name the coupling", "program": "dft", "known_error": "In our tests on crystals other than halides to which it gave 4 to 6 eV, HSE06 missed 14 measured band gaps by 0.4 eV on average, nearly always too narrow, and 28 edges of absorption by as much, either way."}, "notes": ["The change that spin–orbit coupling makes to the gap is from HSE06 made self-consistent with it."], "structure": {"cell": {"a": 8.434}, "sites": [["Ba", "8c", 0.25, 0.25, 0.25], ["Y", "4a", 0, 0, 0], ["Sb", "4b", 0.5, 0.5, 0.5], ["O", "24e", 0.2639, 0, 0]], "relaxed_in": "r²SCAN", "starting_structure": "a guess, made by putting other elements into a known structure and scaling its cell"}, "values": {"band_gap_eV": 5.73, "gap_type": "direct", "valence_top_at": "Γ", "conduction_bottom_at": "Γ", "least_direct_gap_eV": 5.73, "band_gap_with_spin_orbit_eV": 5.72, "least_direct_gap_with_spin_orbit_eV": 5.72}, "ground_state": {"method": "r²SCAN", "program": "dft", "energy_above_hull_meV_per_atom": 0, "band_gap_eV": 4.76, "band_gap_with_spin_orbit_eV": 4.76, "magnetic_order": "none"}, "notes_on_the_results": {"notes": ["The remaining notes are on the crystal's structure and ground state.", "The crystal's relaxation began in space group R-3 with 10 atoms in the primitive cell, and ended within 0.03 Å of the higher symmetry of space group Fm-3m."]}, "run_times": {"this_property": ["HSE06 single point with band energies (10 atoms, 50 k-points, bands at 3 k-points): 12 s on 16 vCPUs (AMD EPYC).", "HSE06 single point (10 atoms, 3×3×3 k-mesh): 6 s on 16 vCPUs (Intel Xeon).", "HSE06+SOC single point (10 atoms, 3×3×3 k-mesh): 21 s on 16 vCPUs (AMD EPYC).", "Together these used 10 vCPU-minutes."]}}